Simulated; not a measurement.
{"formula": "Ca5As8", "space_group": "C2/m", "property": "Bader charges", "method": {"name": "r²SCAN+rVV10, with Bader's analysis of the density", "program": "our DFT code", "known_error": "In our tests on over 100 crystals, our DFT code's and VASP's mean charges of an element differed by 0.01 e in the median, and by about 0.3 e at most, in perchlorates, where our DFT code's match a calculation with all the electrons."}, "notes": ["Sites are numbered by element in the order of the structure's list, and are given only where an element's atoms differ by 0.05 e or more.", "A Bader charge is not an oxidation state: in a salt it's usually smaller, and in an alloy it also counts how the atoms share the space.", "Our own script averages the atoms' charges, and gives any maximum of the density on a bond between two like atoms of a non-metal or metalloid to those atoms."], "caution": "The crystal's structure or ground state is in some doubt; see the notes after the results.", "structure": {"cell": {"a": 7.152, "b": 12.343, "c": 7.767, "beta": 107.89}, "sites": [["Ca", "2a", 0, 0, 0], ["Ca", "4g", 0, 0.3277, 0], ["Ca", "4h", 0, 0.1658, 0.5], ["As", "4i", 0.2596, 0, 0.7498], ["As", "4i", 0.4446, 0, 0.3295], ["As", "8j", 0.2439, 0.3376, 0.7467]], "relaxed_in": "r²SCAN+rVV10", "starting_structure": "a guess, made by putting other elements into another crystal's structure, and relaxing or resizing it with learned potentials"}, "values": {"mean_charges_e": {"Ca": 1.44, "As": -0.9}, "charges_of_unlike_sites_e": {"As1": -1.2, "As2": 0.03, "As3": -1.22}, "mean_basin_volumes_Å3": {"Ca": 14.4, "As": 31.8}}, "ground_state": {"method": "r²SCAN+rVV10", "program": "our DFT code", "energy_above_hull_meV_per_atom": 17, "magnetic_order": "none"}, "notes_on_the_results": {"notes": ["The remaining notes are on the crystal's structure and ground state.", "At its size, the gap in r²SCAN+rVV10 is typically 20 to 40% too narrow, by our tests, and can be under half the real one."]}, "run_times": {"this_property": ["Our DFT code, r²SCAN+rVV10 single point with Bader charges (13 atoms, 135 k-points): 13 s on 16 vCPUs (AMD EPYC)."]}}